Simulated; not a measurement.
{"reaction": "GeH2I2 + HI → GeHI3 + H2", "what": "Protolysis in the gas: the I of HI takes the place of H on Ge, and that leaves with its H.", "about": "One reaction of two uncharged molecules in the gas. The first is a precursor for atomic layer or chemical vapour deposition, a fragment of one or the product of its earlier exchanges, and the other a co-reactant, etchant, by-product or radical that it may meet. Such reactions run where doses overlap, and are only analogues of those on a surface. The reaction was listed by rule, so the same pair may react faster in another way, and its molecules may never have been made. Each is taken as a monomer, though some, such as BH3 and many of Al's, dimerise. Formulas show which atoms are joined, and no multiple bonds.", "method": {"program": "PySCF 2.15.1, in Gaussian basis sets with density fitting. Elements beyond Kr have scalar-relativistic core potentials, and lighter ones no relativity.", "search": "The learned potential OrbMol-v2 searched each molecule's shapes, conformers and spins. It sought the path from random guesses with the bonds half made, and by drawing the free molecules together, and followed each saddle down on both sides. Isomers of one complex are taken to interconvert freely.", "structures": "The lowest few forms of each molecule and the lowest path's saddles were relaxed in ωB97X-D3(BJ), in def2-TZVP with def2-SVP on C and H. So were that path's intermediates, and the reactants' complex and the deepest one where the potential binds them by over 34 kJ/mol, in one whole spin. That functional also gave the harmonic vibrations (by finite differences), the dipoles, the Mayer bond orders and the Hirshfeld charges, whose free atoms are spherical, spin-restricted Hartree–Fock ones.", "energies": "Single points on those structures in def2-TZVPD, with no counterpoise correction. ωB97M-V is the main method, and each molecule has the spin that is lowest in it. Open shells are unrestricted, and so is a singlet saddle, pair's complex or molecule with a partly filled d shell, where ωB97X-D3(BJ) finds that lower. Those states were tested for stability only in that functional, from which the others start. The d⁰ molecules of Cr, Ru and Os were tested too, unless a doubt says otherwise, but are taken as open shells only where all four functionals prefer that by 8 kJ/mol or more, since exact exchange favours it. Other singlet molecules are restricted and untested. r²SCAN has no exact exchange, and usually puts barriers too low. Spin–orbit coupling is left out, but for the levels of free O, OH and halogen atoms, which are from separate first-order PBE0 runs in our DFT code.", "CCSD(T)": "On restricted Hartree–Fock orbitals with a frozen core, in def2-TZVPP, plus MP2's change on going to def2-QZVPP. It isn't extrapolated to a complete basis. Transition metals' outer s and p shells, and the d shells of Ga to Br and In to I, are correlated in these valence bases with no counterpoise correction, which overbinds their saddles and complexes (by up to 26 kJ/mol, or 39%, in a few tests in MP2).", "thermal_terms": "Ideal gases at 1 bar, of rigid rotors with unscaled harmonic vibrations, each in one conformer. The entropy of modes under about 100 cm⁻¹ is damped by Grimme's formula. All the methods share these terms.", "rates": "Transition-state theory from the free reactants over each saddle, with Eckart's tunnelling. That is in series with their meeting, as hard spheres 5 Å across, and with the products' parting, by detailed balance with such a meeting (or for a single product, with its falling apart at kT/h). They're forward rates, in the limit of high pressure, with any complex in a steady state. An error of 10 kJ/mol changes one eightfold at 300 °C. The shared entropies' error can be tenfold too, and isn't in the spread."}, "known_errors": ["Against measurements on small molecules, ωB97M-V missed three of our five marks. Its reaction enthalpies are off by 7 kJ/mol on average (8%) in 27 cases with no transition metal, which passed, and by 20 (24%) in 14 with one, which missed. Its 16 rates of abstraction are off threefold on average, which passed. Its 12 other rates are off twentyfold, and their changes between like cases by 106%, which missed. The worst are its only two of transition metals: Ti(NMe2)4 with NH3 is ten million times too slow, for no known reason, and Fe(CO)4 with H2, which changes spin, 20,000 times too fast. Its 20 activation energies are off by 7 kJ/mol (42%), which missed. In that order CCSD(T), which lacks that Ti case, is off by 6%, 16%, elevenfold, eightfold and 21%. Four more cases have no calculated rate. Nearly all the rates are of silanes and germanes, and none is of Mo, W, Ru, Rh or Ir, nor of an exchange between centres, a silylation, an addition to an oxo or a transfer of O.", "In 47 random cases with a rate, most of them small, a separate search from other random starts gave one over ten times higher in 1 (2%), by 300,000 times, and over ten times lower in 2.", "DFT refines only the potential's lowest saddle for a stage, unless that fails. "], "molecules": {"GeH2I2": {"spin": "singlet", "reacting_bonds": ["Ge–H 1.53 Å, order 0.93"], "charges_e": ["Ge +0.26"], "dipole_D": 1.24, "symmetry_number": 2}, "HI": {"spin": "singlet", "reacting_bonds": ["H–I 1.61 Å, order 0.99"], "dipole_D": 0.51, "symmetry_number": 1}, "GeHI3": {"spin": "singlet", "reacting_bonds": ["Ge–I 2.47 Å, order 1.08"], "charges_e": ["Ge +0.24"], "dipole_D": 0.67, "symmetry_number": 3}, "H2": {"spin": "singlet", "reacting_bonds": ["H–H 0.76 Å, order 1.00"], "dipole_D": 0.0, "symmetry_number": 2}}, "reaction_enthalpy_at_298_K_kJ_mol": {"ωB97M-V": -60.1, "PW6B95-D3(BJ)": -68.5, "PBE0-D3(BJ)": -65.6, "r²SCAN-D4": -66.8, "CCSD(T)": -64.0, "range": "8.4 kJ/mol, 13% of their mean size", "signs": "agree"}, "of_which_zero_point_kJ_mol": -6.6, "reaction_entropy_at_298_K_J_mol_K": -32.8, "ωB97M-V_reaction_free_energy_at_1_bar_kJ_mol": {"100 °C": -47.5, "200 °C": -43.9, "300 °C": -40.5, "400 °C": -37.1}, "paths": [{"whole_spin": "singlet", "tries": 192, "path": "The lowest found. A lower one may exist.", "stages": [{"saddle_between": "the reactants' complex and the products' complex, by descents in DFT", "imaginary_mode_cm-1": "902i", "enthalpy_over_the_free_reactants_at_298_K_kJ_mol": {"ωB97M-V": 168.9, "PW6B95-D3(BJ)": 150.4, "PBE0-D3(BJ)": 141.8, "r²SCAN-D4": 141.5, "CCSD(T)": 168.6, "range": "27.4 kJ/mol, 18% of their mean size", "signs": "agree"}, "of_which_zero_point_kJ_mol": 0.7, "entropy_at_298_K_J_mol_K": -133.0, "parting": ["Ge–H 1.79 Å, order 0.37", "H–I 2.11 Å, order 0.27"], "forming": ["Ge–I 2.95 Å, order 0.58", "H–H 0.89 Å, order 0.49"], "other_bonds_between_the_two": ["Ge–H 1.92 Å, order 0.20"], "charge_on_the_first_reactants_atoms_e": 0.24, "structure_Å": "I 0.00 0.00 0.00; Ge 1.27 0.82 1.92; H 2.77 1.05 1.98; H 0.51 0.45 3.50; I 0.31 3.12 2.33; I 2.06 -1.93 2.64; H 0.91 -0.34 3.41"}]}], "rates": {"°C": [100, 200, 300, 400], "log10_rate_constant_cm3_per_molecule_and_s": {"ωB97M-V": [-36.8, -31.8, -28.5, -26.1], "PW6B95-D3(BJ)": [-34.2, -29.7, -26.8, -24.7], "PBE0-D3(BJ)": [-33.0, -28.8, -26.0, -24.0], "r²SCAN-D4": [-33.0, -28.8, -26.0, -24.0], "CCSD(T)": [-36.8, -31.7, -28.4, -26.1], "range": [3.8, 3.0, 2.5, 2.1]}, "ωB97M-V_log10_chance_per_collision": [-27.2, -22.2, -18.9, -16.6], "ωB97M-V_limited_at_300_°C_by": "a saddle", "ωB97M-V_tunnelling_factor_at_the_highest_saddle": [1.8, 1.4, 1.3, 1.2]}, "run_times": ["search over shapes, conformers and spins, with the learned potential OrbMol-v2, 4 runs (2 to 5 atoms): 7 to 18 s each on 4 vCPUs (AMD EPYC, Intel Xeon).", "ωB97X-D3(BJ) relaxations and vibrations, and single points in four functionals, in PySCF, 2 runs (5 atoms): 132 to 278 s each on 8 vCPUs (AMD EPYC).", "ωB97X-D3(BJ) relaxations and vibrations, and single points in four functionals, in PySCF, 2 runs (2 atoms): 8 to 11 s each on 4 vCPUs (AMD EPYC).", "search for a reaction's path, with the learned potential OrbMol-v2, 2 runs (7 atoms): 166 to 258 s each on 16 vCPUs (AMD EPYC).", "ωB97X-D3(BJ) saddle search and vibrations, and single points in four functionals, in PySCF (7 atoms): 1,195 s on 8 vCPUs (AMD EPYC).", "CCSD(T) in a triple-zeta basis, and MP2 in that and a quadruple-zeta one, in PySCF, 2 runs (5 to 7 atoms): 648 to 738 s each on 16 vCPUs (AMD EPYC, Intel Xeon).", "CCSD(T) in a triple-zeta basis, and MP2 in that and a quadruple-zeta one, in PySCF (5 atoms): 158 s on 8 vCPUs (AMD EPYC).", "CCSD(T) in a triple-zeta basis, and MP2 in that and a quadruple-zeta one, in PySCF, 2 runs (2 atoms): 4 to 5 s each on 4 vCPUs (AMD EPYC)."]}